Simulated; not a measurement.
{"property": "local vibrational modes of a defect", "host": "α-quartz SiO₂", "formula": "SiO2", "defect": "an interstitial O", "symbol": "O_i", "charge": "-2", "space_group_of_the_host": "P3_221", "series": ["Local modes of an interstitial atom in α-quartz SiO₂", "Local modes of O_i in α-quartz SiO₂, by charge", "Local modes of O_i(-2) across hosts"], "method": "Every value is calculated by DFT, and not measured, in the plane-wave PAW program VASP 6.6.1, and is in the meta-GGA r²SCAN unless it's under another method's name. The cell has 144 sites, on the lattice of r²SCAN in our DFT code, with one mean-value k-point, a cutoff of 500 eV and the PAW files O_GW_new and Si. Its charge has a uniform background, and its forces no correction for that. Each run began with a rough one in PBEsol, from neutral atoms, whose mismatch in charge can set off a BRMIX warning there. The form and spin that it starts from were the lowest at this charge in HSE06, in a search of many sites, shapes and spins in our DFT code, on an earlier build, in which this charge is stable for some Fermi levels. That leaves out states whose carrier spreads into the host's bands. Such a search misses a lower form in about 4% of cases. r²SCAN relaxed that start, and moved the light atom (O#1) by ±0.02 Å along three axes. The other force constants began as the perfect supercell's in r²SCAN, with guessed springs for new bonds. Those that a local mode needs were then calculated, by further moves along it, until at least 95% of it lay along calculated moves. That analysis is by our own code. To compare methods, r²SCAN, the screened hybrid HSE06 and the GGAs PBEsol and RPBE were each set to relax the defect in a cell of 72 sites with one k-point, and to move it there along the highest of those modes, up to three (only the highest of a degenerate set), allowing for a small change in their shape. All keep that one lattice. Each method's own would change its values. There is no dispersion term, spin–orbit coupling, temperature or zero-point expansion of the lattice.", "lab_check": "For modes of heavier atoms, r²SCAN passed a check against 45 measured lines in semiconductors, with none in an oxide. It found no mode for one. Its harmonic values of the rest were 2.0% off on average and 9% at worst, and its changes between defects in one host were 8% off, with the right sign in 269 of the 270 that were over 3%. HSE06 was about 2% off, and PBEsol and RPBE 3 to 4% too low. Over both H and heavier atoms, 45 isotope shifts were 4.6% off. Most of the measured lines were read in abstracts, reviews and tables, and no mode in a gap of the host's bands was among them.", "known_error": "Most defects' modes in such crystals differ by under 3% between this cell and a smaller one. But among those for which the smaller was given up, as here, they differed by up to 15%, and no cell larger than this one was tried. Harder PAW files at 950 eV changed 115 defects' modes by 0.5% on average and 7% at most. Moving every atom changed three defects' by at most 0.2%. A mode near a band's edge can count as local in one cell and not in another, and one can be missed if it's weakly localised, above all in a gap, or if it lies mostly on a displaced neighbour. Under 1,000 cm⁻¹ HSE06's values, which come from its forces, are now and then rough. ", "definitions": "A local mode here lies outside the perfect crystal's phonon bands (over 1% above their top, or in a gap and 2.5% clear of them), and has at least 30% of its kinetic energy on the light atoms and their neighbours. The defect's other atoms may have modes of their own, which are given apart, and only where they were calculated and lie over 2% above the bands. The point group is that of the atoms within about 3 Å of the defect, to 0.05 Å. Modes that it makes degenerate are given as one, at their mean, since the cell's shape and its k-points can split them, and can lower the point group too. Wavenumbers are harmonic unless they're called anharmonic, and are for each element's commonest isotope. Whether a mode shows in infrared absorption or Raman scattering isn't calculated. A light atom's force constants and own wavenumbers are with every other atom held, along its three principal axes, and aren't lines of a spectrum. Its quartiles are those of the wavenumbers among which its kinetic energy along that axis is shared once all atoms move. Inside the host's bands these are rough, since they rest mostly on the perfect crystal's force constants, and are no sharp lines. A small v is a vacancy.", "notes": ["A smaller cell, of 72 sites, was tried first and given up. A light atom's bond came out 1.1% off the search's."], "structure_in_r²SCAN": {"shape": "One O lies between the sites, with 2 Si at 1.67 to 1.75 Å.", "point_group": "C1", "atoms_Å": {"O#1": "0.000 0.000 0.000", "Si#2": "0.020 0.356 1.632", "Si#3": "-0.845 -1.526 0.093", "O#4": "1.179 1.616 1.308", "O#5": "1.605 4.050 0.787", "O#6": "-0.964 -1.102 1.715"}, "largest_force_left_eV/Å": 0.008}, "electrons_in_r²SCAN": {"net_spin_μB": 0, "least_gap_within_one_spin_at_the_k_point_eV": 4.6, "energies_of_other_net_spins_above_it_unrelaxed_with_72_sites_and_one_k_point_eV": {"2 μB": 6.08}}, "top_of_the_host's_phonon_bands_in_r²SCAN": "1226 cm⁻¹, from the force constants of a perfect cell of 144 sites. Those lack the long-range field of the longest longitudinal optical waves, which may lie higher, or in a gap. Without that field a gap among the optical bands can also close, and a mode in it then isn't listed.", "local_modes": [{"r²SCAN_wavenumber_cm⁻¹": 897, "degeneracy": 1, "lies": "in the gap between the host's phonon bands, from 861 to 1062 cm⁻¹, but so near them that the longest longitudinal optical waves, which the cell lacks, may reach it", "motion": "It mainly stretches Si#2–O#1.", "shares_of_its_kinetic_energy": {"O#1": 0.47, "Si#2": 0.3, "O#6": 0.06, "Si#3": 0.03}, "moves_for_a_longest_of_1": {"O#1": "0.16 0.01 -0.99", "Si#2": "0.04 0.18 0.58", "Si#3": "-0.05 -0.17 0.00", "O#6": "-0.18 -0.23 0.21"}, "changes_of_bonds_with_those_moves": {"O#1–Si#2": 1.56, "O#1–Si#3": 0.31}, "direction_of_O#1's_move": "9° from the c axis", "isotopes_in_r²SCAN": [{"change": "¹⁸O in place of ¹⁶O at O#1", "no_value": "It then mixes with other modes, or no longer counts as local."}, {"change": "³⁰Si in place of ²⁸Si at Si#2", "wavenumber_cm⁻¹": 889, "shift_cm⁻¹": -8.3}], "by_method_with_72_sites_and_one_k_point_cm⁻¹": {"r²SCAN": 927, "HSE06": 939, "PBEsol": 895, "RPBE": 890}, "methods'_range_as_%_of_their_mean": 5.4}], "light_atoms_in_r²SCAN": [{"atom": "O#1", "neighbours_Å": {"Si#2": 1.671, "Si#3": 1.747}, "angle_between_them_°": 98, "principal_axes": [{"axis": "-0.03 0.21 0.98", "force_constant_eV/Å²": 32.6, "own_wavenumber_cm⁻¹": 744, "quartiles_cm⁻¹": [510, 810, 900]}, {"axis": "0.51 0.84 -0.16", "force_constant_eV/Å²": 27.2, "own_wavenumber_cm⁻¹": 680, "quartiles_cm⁻¹": [600, 730, 780]}, {"axis": "0.86 -0.50 0.13", "force_constant_eV/Å²": 5.79, "own_wavenumber_cm⁻¹": 314, "quartiles_cm⁻¹": [140, 190, 390]}]}], "bonds_by_method_with_72_sites_and_one_k_point_Å": {"O#1–Si#2": {"r²SCAN": 1.655, "HSE06": 1.652, "PBEsol": 1.67, "RPBE": 1.674}}, "host_crystal": {"primitive_cell_Å": ["4.9192 0.0000 0.0000", "-2.4596 4.2602 0.0000", "0.0000 0.0000 5.4160"], "supercell_matrices": {"144 sites": [[-2, 1, 0], [-2, -3, 0], [2, 1, 2]], "72 sites": [[-1, -2, -1], [1, 2, -1], [2, 0, -1]]}}, "run_times": ["r²SCAN relaxation, force constants and local modes, in VASP, in the small cell (73 atoms): 3,653 s on 16 vCPUs (AMD EPYC).", "r²SCAN relaxation, force constants and local modes, in VASP, in the main cell (145 atoms): 9,874 s on 16 vCPUs (AMD EPYC).", "r²SCAN relaxation and displacements, in VASP, in the small cell (73 atoms): 1,114 s on 16 vCPUs (AMD EPYC).", "HSE06 relaxation and displacements, in VASP, in the small cell (73 atoms): 5,321 s on 16 vCPUs (AMD EPYC).", "PBEsol relaxation and displacements, in VASP, in the small cell (73 atoms): 527 s on 16 vCPUs (AMD EPYC).", "RPBE relaxation and displacements, in VASP, in the small cell (73 atoms): 582 s on 16 vCPUs (AMD EPYC).", "r²SCAN single point at another spin, in VASP, in the small cell (73 atoms): 198 s on 16 vCPUs (Intel Xeon)."]}